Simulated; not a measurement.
{"series": "The 180° wall on (100), with the tetragonal pattern kept and the polar layers in register, moving so that each oxygen stays within its own tetrahedron of cations, in HfO₂, on its own relaxed lattice, with a defect at (0.5, 0, 0.5) of the non-polar parent's cell, in a supercell of 192 sites", "what_changes": "the defect", "about": "These values are gathered from the members' own records, and the series may have further members that aren't given here. A pair of members is compared in the methods that have both. The methods disagree on it if two put it in opposite orders, each by more than any stated margin, and it's otherwise too close to tell if one is within that margin. Signs are counted likewise. A percentage is null where the mean size is within the margin. Agreement between methods doesn't show that they're right.", "quantities": [{"quantity": "the defect's binding energy to the wall, in eV", "methods_and_checks": ["Plane-wave PAW DFT at 0 K in the DFT code. The structures are r²SCAN+rVV10's, and the other methods are single points on those, scaled to their own lattices. No measured binding energy was found. In cells of 1.5 to 2.25 times the area, those of 54 cases in wurtzites changed on average by 7% of their mean size (one more took another form), three in PbTiO₃ by 27% and nine in HfO₂ by 23%."], "members": [{"member": "Al in place of Hf, with a charge of −1", "note": "From 4 of its places all or part of the flat wall leant or moved, as it relaxed or in the search for lower forms. A free wall's step shifts one domain by 0.7 Å against the other. The fixed cell hinders that, which favours places midway through a step. The clean barrier in this cell is 12% below that of the same wall in its narrowest cell, for equal areas. At its lowest place the wall is partway through a step. Holding it there costs more for a larger area, so the binding depends on the defects' spacing.", "r²SCAN+rVV10": 0.542, "r²SCAN": 0.491, "PBEsol": 0.426, "LDA": 0.488, "HSE06": 0.451}, {"member": "Gd in place of Hf, with a charge of −1", "note": "A free wall's step shifts one domain by 0.7 Å against the other. The fixed cell hinders that, which favours places midway through a step. The clean barrier in this cell is 12% below that of the same wall in its narrowest cell, for equal areas.", "r²SCAN+rVV10": 0.041, "r²SCAN": 0.048, "PBEsol": 0.043, "LDA": 0.038, "HSE06": 0.049}, {"member": "La in place of Hf, with a charge of −1", "note": "A free wall's step shifts one domain by 0.7 Å against the other. The fixed cell hinders that, which favours places midway through a step. The clean barrier in this cell is 12% below that of the same wall in its narrowest cell, for equal areas.", "r²SCAN+rVV10": 0.074, "r²SCAN": 0.089, "PBEsol": 0.078, "LDA": 0.068, "HSE06": 0.09}, {"member": "Si in place of Hf, neutral", "note": "Deep in A the defect shifted 1 of the rows beside it by over a third of a reversal. Deep in B the defect shifted 1 of the rows beside it by over a third of a reversal. The defect's own distortion blurs where the wall lies, so the wall's places are only numbered, as the bands join them. A wall can slide as it relaxes, and several starts can end as one, so the numbered places needn't be those where it was put, nor evenly spaced. A free wall's step shifts one domain by 0.7 Å against the other. The fixed cell hinders that, which favours places midway through a step. The clean barrier in this cell is 12% below that of the same wall in its narrowest cell, for equal areas. At its lowest place the wall is partway through a step. Holding it there costs more for a larger area, so the binding depends on the defects' spacing.", "r²SCAN+rVV10": 1.001, "r²SCAN": 0.903, "PBEsol": 0.858, "LDA": 0.923, "HSE06": 0.794}, {"member": "Y in place of Hf, with a charge of −1", "note": "A free wall's step shifts one domain by 0.7 Å against the other. The fixed cell hinders that, which favours places midway through a step. The clean barrier in this cell is 12% below that of the same wall in its narrowest cell, for equal areas.", "r²SCAN+rVV10": 0.035, "r²SCAN": 0.039, "PBEsol": 0.036, "LDA": 0.032, "HSE06": 0.039}, {"member": "Zr in place of Hf, neutral", "note": "A free wall's step shifts one domain by 0.7 Å against the other. The fixed cell hinders that, which favours places midway through a step. The clean barrier in this cell is 12% below that of the same wall in its narrowest cell, for equal areas.", "r²SCAN+rVV10": 0.002, "r²SCAN": 0.004, "PBEsol": 0.003, "LDA": 0.002, "HSE06": 0.005}], "agreement": {"margin": 0.02, "all methods": {"on_each_member's_sign": {"agree": 5, "disagree": 0, "too_close_to_tell": 1}, "on_each_pair's_order": {"agree": 14, "disagree": 0, "too_close_to_tell": 1}}, "r²SCAN against r²SCAN+rVV10": {"on_each_member's_sign": {"agree": 5, "disagree": 0, "too_close_to_tell": 1}, "on_each_pair's_order": {"agree": 14, "disagree": 0, "too_close_to_tell": 1}, "mean_difference": -0.0202, "mean_absolute_difference_as_percent_of_the_mean_size": 10.4, "mean_absolute_difference_in_changes_between_members_as_percent_of_their_mean_size": 11.3}, "PBEsol against r²SCAN+rVV10": {"on_each_member's_sign": {"agree": 5, "disagree": 0, "too_close_to_tell": 1}, "on_each_pair's_order": {"agree": 14, "disagree": 0, "too_close_to_tell": 1}, "mean_difference": -0.0418, "mean_absolute_difference_as_percent_of_the_mean_size": 15.8, "mean_absolute_difference_in_changes_between_members_as_percent_of_their_mean_size": 16.6}, "LDA against r²SCAN+rVV10": {"on_each_member's_sign": {"agree": 5, "disagree": 0, "too_close_to_tell": 1}, "on_each_pair's_order": {"agree": 14, "disagree": 0, "too_close_to_tell": 1}, "mean_difference": -0.024, "mean_absolute_difference_as_percent_of_the_mean_size": 8.5, "mean_absolute_difference_in_changes_between_members_as_percent_of_their_mean_size": 8.3}, "HSE06 against r²SCAN+rVV10": {"on_each_member's_sign": {"agree": 5, "disagree": 0, "too_close_to_tell": 1}, "on_each_pair's_order": {"agree": 14, "disagree": 0, "too_close_to_tell": 1}, "mean_difference": -0.0445, "mean_absolute_difference_as_percent_of_the_mean_size": 19.4, "mean_absolute_difference_in_changes_between_members_as_percent_of_their_mean_size": 21.6}}}, {"quantity": "the highest climb to pass the defect, in the harder direction, less the clean wall's barrier, in eV", "methods_and_checks": ["Plane-wave PAW DFT at 0 K in the DFT code. The structures are r²SCAN+rVV10's, and the other methods are single points on those, scaled to their own lattices. These barriers are for a periodic cell, and none has been checked against a measurement. In AlN eight defects' effects on one changed by 100% of their mean size, on average, in a cell of twice the area."], "members": [{"member": "Al in place of Hf, with a charge of −1", "note": "From 4 of its places all or part of the flat wall leant or moved, as it relaxed or in the search for lower forms. A free wall's step shifts one domain by 0.7 Å against the other. The fixed cell hinders that, which favours places midway through a step. The clean barrier in this cell is 12% below that of the same wall in its narrowest cell, for equal areas. At its lowest place the wall is partway through a step. Holding it there costs more for a larger area, so the binding depends on the defects' spacing.", "r²SCAN+rVV10": 0.545, "r²SCAN": 0.495, "PBEsol": 0.43, "LDA": 0.491, "HSE06": 0.455}, {"member": "Gd in place of Hf, with a charge of −1", "note": "A free wall's step shifts one domain by 0.7 Å against the other. The fixed cell hinders that, which favours places midway through a step. The clean barrier in this cell is 12% below that of the same wall in its narrowest cell, for equal areas.", "r²SCAN+rVV10": 0.065, "r²SCAN": 0.06, "PBEsol": 0.054, "LDA": 0.055, "HSE06": 0.055}, {"member": "La in place of Hf, with a charge of −1", "note": "A free wall's step shifts one domain by 0.7 Å against the other. The fixed cell hinders that, which favours places midway through a step. The clean barrier in this cell is 12% below that of the same wall in its narrowest cell, for equal areas.", "r²SCAN+rVV10": 0.1, "r²SCAN": 0.092, "PBEsol": 0.081, "LDA": 0.082, "HSE06": 0.093}, {"member": "Y in place of Hf, with a charge of −1", "note": "A free wall's step shifts one domain by 0.7 Å against the other. The fixed cell hinders that, which favours places midway through a step. The clean barrier in this cell is 12% below that of the same wall in its narrowest cell, for equal areas.", "r²SCAN+rVV10": 0.046, "r²SCAN": 0.043, "PBEsol": 0.039, "LDA": 0.04, "HSE06": 0.042}, {"member": "Zr in place of Hf, neutral", "note": "A free wall's step shifts one domain by 0.7 Å against the other. The fixed cell hinders that, which favours places midway through a step. The clean barrier in this cell is 12% below that of the same wall in its narrowest cell, for equal areas.", "r²SCAN+rVV10": 0.004, "r²SCAN": 0.004, "PBEsol": 0.003, "LDA": 0.003, "HSE06": 0.005}], "agreement": {"margin": 0.02, "all methods": {"on_each_member's_sign": {"agree": 4, "disagree": 0, "too_close_to_tell": 1}, "on_each_pair's_order": {"agree": 9, "disagree": 0, "too_close_to_tell": 1}}, "r²SCAN against r²SCAN+rVV10": {"on_each_member's_sign": {"agree": 4, "disagree": 0, "too_close_to_tell": 1}, "on_each_pair's_order": {"agree": 9, "disagree": 0, "too_close_to_tell": 1}, "mean_difference": -0.0132, "mean_absolute_difference_as_percent_of_the_mean_size": 8.7, "mean_absolute_difference_in_changes_between_members_as_percent_of_their_mean_size": 9.2}, "PBEsol against r²SCAN+rVV10": {"on_each_member's_sign": {"agree": 4, "disagree": 0, "too_close_to_tell": 1}, "on_each_pair's_order": {"agree": 9, "disagree": 0, "too_close_to_tell": 1}, "mean_difference": -0.0306, "mean_absolute_difference_as_percent_of_the_mean_size": 20.1, "mean_absolute_difference_in_changes_between_members_as_percent_of_their_mean_size": 21.1}, "LDA against r²SCAN+rVV10": {"on_each_member's_sign": {"agree": 4, "disagree": 0, "too_close_to_tell": 1}, "on_each_pair's_order": {"agree": 9, "disagree": 0, "too_close_to_tell": 1}, "mean_difference": -0.0178, "mean_absolute_difference_as_percent_of_the_mean_size": 11.7, "mean_absolute_difference_in_changes_between_members_as_percent_of_their_mean_size": 10.4}, "HSE06 against r²SCAN+rVV10": {"on_each_member's_sign": {"agree": 4, "disagree": 0, "too_close_to_tell": 1}, "on_each_pair's_order": {"agree": 9, "disagree": 0, "too_close_to_tell": 1}, "mean_difference": -0.022, "mean_absolute_difference_as_percent_of_the_mean_size": 14.7, "mean_absolute_difference_in_changes_between_members_as_percent_of_their_mean_size": 16.5}}}, {"quantity": "the barrier of the step through the defect, as the mean of its two directions, less the clean wall's, in eV", "methods_and_checks": ["Plane-wave PAW DFT at 0 K in the DFT code. The structures are r²SCAN+rVV10's, and the other methods are single points on those, scaled to their own lattices. These barriers are for a periodic cell, and none has been checked against a measurement. In AlN eight defects' effects on one changed by 100% of their mean size, on average, in a cell of twice the area."], "members": [{"member": "Gd in place of Hf, with a charge of −1", "note": "A free wall's step shifts one domain by 0.7 Å against the other. The fixed cell hinders that, which favours places midway through a step. The clean barrier in this cell is 12% below that of the same wall in its narrowest cell, for equal areas.", "r²SCAN+rVV10": -0.127, "r²SCAN": -0.153, "PBEsol": -0.127, "LDA": -0.108, "HSE06": -0.18}, {"member": "La in place of Hf, with a charge of −1", "note": "A free wall's step shifts one domain by 0.7 Å against the other. The fixed cell hinders that, which favours places midway through a step. The clean barrier in this cell is 12% below that of the same wall in its narrowest cell, for equal areas.", "r²SCAN+rVV10": -0.29, "r²SCAN": -0.306, "PBEsol": -0.289, "LDA": -0.285, "HSE06": -0.321}, {"member": "Y in place of Hf, with a charge of −1", "note": "A free wall's step shifts one domain by 0.7 Å against the other. The fixed cell hinders that, which favours places midway through a step. The clean barrier in this cell is 12% below that of the same wall in its narrowest cell, for equal areas.", "r²SCAN+rVV10": -0.068, "r²SCAN": -0.093, "PBEsol": -0.07, "LDA": -0.053, "HSE06": -0.114}, {"member": "Zr in place of Hf, neutral", "note": "A free wall's step shifts one domain by 0.7 Å against the other. The fixed cell hinders that, which favours places midway through a step. The clean barrier in this cell is 12% below that of the same wall in its narrowest cell, for equal areas.", "r²SCAN+rVV10": -0.02, "r²SCAN": -0.021, "PBEsol": -0.018, "LDA": -0.015, "HSE06": -0.027}], "agreement": {"margin": 0.02, "all methods": {"on_each_member's_sign": {"agree": 3, "disagree": 0, "too_close_to_tell": 1}, "on_each_pair's_order": {"agree": 6, "disagree": 0}}, "r²SCAN against r²SCAN+rVV10": {"on_each_member's_sign": {"agree": 3, "disagree": 0, "too_close_to_tell": 1}, "on_each_pair's_order": {"agree": 6, "disagree": 0}, "mean_difference": -0.017, "mean_absolute_difference_as_percent_of_the_mean_size": 13.5, "mean_absolute_difference_in_changes_between_members_as_percent_of_their_mean_size": 9.7}, "PBEsol against r²SCAN+rVV10": {"on_each_member's_sign": {"agree": 3, "disagree": 0, "too_close_to_tell": 1}, "on_each_pair's_order": {"agree": 6, "disagree": 0}, "mean_difference": 0.00025, "mean_absolute_difference_as_percent_of_the_mean_size": 1.0, "mean_absolute_difference_in_changes_between_members_as_percent_of_their_mean_size": 1.5}, "LDA against r²SCAN+rVV10": {"on_each_member's_sign": {"agree": 3, "disagree": 0, "too_close_to_tell": 1}, "on_each_pair's_order": {"agree": 6, "disagree": 0}, "mean_difference": 0.011, "mean_absolute_difference_as_percent_of_the_mean_size": 8.7, "mean_absolute_difference_in_changes_between_members_as_percent_of_their_mean_size": 6.0}, "HSE06 against r²SCAN+rVV10": {"on_each_member's_sign": {"agree": 3, "disagree": 0, "too_close_to_tell": 1}, "on_each_pair's_order": {"agree": 6, "disagree": 0}, "mean_difference": -0.0343, "mean_absolute_difference_as_percent_of_the_mean_size": 27.1, "mean_absolute_difference_in_changes_between_members_as_percent_of_their_mean_size": 17.6}}}]}